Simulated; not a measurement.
{"formula": "FrGaH3", "space_group": "C2/m", "property": "Bader charges", "method": {"name": "r²SCAN, with Bader's analysis of the density", "program": "our DFT code", "known_error": "In our tests on over 100 crystals, our DFT code's and VASP's mean charges of an element differed by 0.01 e in the median, and by about 0.3 e at most, in perchlorates, where our DFT code's match a calculation with all the electrons."}, "notes": ["A Bader charge is not an oxidation state: in a salt it's usually smaller, and in an alloy it also counts how the atoms share the space.", "Our own script averages the atoms' charges, and gives any maximum of the density on a bond between two like atoms of a non-metal or metalloid to those atoms.", "The values leave out spin–orbit coupling.", "The remaining notes are on the crystal's structure and ground state.", "Nearly all the compounds of Fr from which the hull is built are copies of like elements' compounds, so a missing competing phase is likelier than usual.", "The gap in r²SCAN is typically 20 to 30% too narrow, by our tests."], "structure": {"cell": {"a": 12.854, "b": 6.144, "c": 5.316, "beta": 98.49}, "sites": [["Fr", "4i", 0.1472, 0, 0.2905], ["Ga", "4i", 0.4175, 0, 0.0884], ["H", "4i", 0.3148, 0, 0.8701], ["H", "8j", 0.1016, 0.2895, 0.7449]], "relaxed_in": "r²SCAN", "starting_structure": "a guess, made by putting other elements into another crystal's structure, with its cell estimated from like compounds, by learned potentials and a fit to DFT's volumes"}, "values": {"mean_charges_e": {"Fr": 0.83, "Ga": 0.66, "H": -0.5}, "mean_basin_volumes_Å3": {"Fr": 43.8, "Ga": 19.2, "H": 13.6}}, "ground_state": {"method": "r²SCAN", "program": "our DFT code", "energy_above_hull_meV_per_atom": 0, "magnetic_order": "none"}, "notes_on_the_results": {"notes": ["The remaining notes are on the crystal's structure and ground state.", "The crystal's relaxation began in space group P-1 with 10 atoms in the primitive cell, and ended within 0.03 Å of the higher symmetry of space group C2/m."]}, "run_times": {"this_property": ["Our DFT code, r²SCAN single point with Bader charges (10 atoms, 210 k-points): 14 s on 16 vCPUs (Intel Xeon)."]}}